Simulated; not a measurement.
{"formula": "Hg3ZrSe2F6", "space_group": "P-3m1", "property": "Bader charges", "method": {"name": "r²SCAN, with Bader's analysis of the density", "program": "our DFT code", "known_error": "In our tests on over 100 crystals, our DFT code's and VASP's mean charges of an element differed by 0.01 e in the median, and by about 0.3 e at most, in perchlorates, where our DFT code's match a calculation with all the electrons."}, "notes": ["A Bader charge is not an oxidation state: in a salt it's usually smaller, and in an alloy it also counts how the atoms share the space.", "Our own script averages the atoms' charges, and gives any maximum of the density on a bond between two like atoms of a non-metal or metalloid to those atoms.", "The values leave out spin–orbit coupling.", "The remaining notes are on the crystal's structure and ground state.", "The gap of a halide in r²SCAN is typically 25 to 35% too narrow, by our tests."], "values": {"mean_charges_e": {"Hg": 0.69, "Zr": 2.87, "Se": -0.16, "F": -0.77}, "mean_basin_volumes_Å3": {"Hg": 23.7, "Zr": 9.9, "Se": 29.1, "F": 15.7}}, "structure": {"cell": {"a": 7.31, "c": 5.039}, "sites": [["Hg", "3e", 0.5, 0, 0], ["Zr", "1b", 0, 0, 0.5], ["Se", "2d", "1/3", "2/3", 0.2673], ["F", "6i", 0.1321, 0.8679, 0.7252]], "relaxed_in": "r²SCAN", "starting_structure": "a guess, made by putting other elements into another crystal's structure, and relaxing or resizing it with learned potentials"}, "ground_state": {"method": "r²SCAN", "program": "our DFT code", "energy_above_hull_meV_per_atom": 0, "magnetic_order": "none"}, "run_times": {"this_property": ["Our DFT code, r²SCAN single point with Bader charges (12 atoms, 200 k-points): 11 s on 4 vCPUs (AMD EPYC)."]}}